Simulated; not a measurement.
{"formula": "La2Ag3Sn6", "space_group": "Cmcm", "property": "Bader charges", "method": {"name": "r²SCAN, with Bader's analysis of the density", "program": "our DFT code", "known_error": "In our tests on over 100 crystals, our DFT code's and VASP's mean charges of an element differed by 0.01 e in the median, and by about 0.3 e at most, in perchlorates, where our DFT code's match a calculation with all the electrons."}, "notes": ["Sites are numbered by element in the order of the structure's list, and are given only where an element's atoms differ by 0.05 e or more.", "A Bader charge is not an oxidation state: in a salt it's usually smaller, and in an alloy it also counts how the atoms share the space.", "Our own script averages the atoms' charges, and gives any maximum of the density on a bond between two like atoms of a non-metal or metalloid to those atoms.", "Electrons between the atoms, as in an electride, count as an atom's unless the density has a maximum there.", "The values leave out spin–orbit coupling."], "structure": {"cell": {"a": 6.577, "b": 26.444, "c": 6.555}, "sites": [["La", "4c", 0, 0.0968, 0.25], ["La", "4c", 0, 0.4013, 0.25], ["Ag", "4c", 0, 0.8466, 0.25], ["Ag", "8e", 0.2759, 0, 0], ["Sn", "4c", 0, 0.5687, 0.25], ["Sn", "4c", 0, 0.9496, 0.25], ["Sn", "16h", 0.2238, 0.3037, 0.5266]], "relaxed_in": "r²SCAN", "starting_structure": "a guess, made by putting other elements into another crystal's structure, and relaxing or resizing it with learned potentials"}, "values": {"mean_charges_e": {"La": 1.48, "Ag": -0.49, "Sn": -0.25}, "charges_of_unlike_sites_e": {"Sn1": -0.5, "Sn2": -0.32, "Sn3": -0.16}, "mean_basin_volumes_Å3": {"La": 24.1, "Ag": 22.0, "Sn": 28.5}}, "ground_state": {"method": "r²SCAN", "program": "our DFT code", "energy_above_hull_meV_per_atom": 0, "magnetic_order": "none"}, "run_times": {"this_property": ["Our DFT code, r²SCAN single point with Bader charges (22 atoms, 160 k-points): 64 s on 16 vCPUs (Intel Xeon)."]}}